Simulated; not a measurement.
{"formula": "BaHgGeS4", "space_group": "Ama2", "property": "Bader charges", "method": {"name": "r²SCAN+rVV10, with Bader's analysis of the density", "program": "our DFT code", "known_error": "In our tests on over 100 crystals, our DFT code's and VASP's mean charges of an element differed by 0.01 e in the median, and by about 0.3 e at most, in perchlorates, where our DFT code's match a calculation with all the electrons."}, "notes": ["Sites are numbered by element in the order of the structure's list, and are given only where an element's atoms differ by 0.05 e or more.", "A Bader charge is not an oxidation state: in a salt it's usually smaller, and in an alloy it also counts how the atoms share the space.", "Our own script averages the atoms' charges, and gives any maximum of the density on a bond between two like atoms of a non-metal or metalloid to those atoms.", "The values leave out spin–orbit coupling.", "The remaining notes are on the crystal's structure and ground state.", "The gap in r²SCAN+rVV10 is typically 20 to 30% too narrow, by our tests."], "structure": {"cell": {"a": 10.786, "b": 10.577, "c": 6.499}, "sites": [["Ba", "4a", 0, 0, 0], ["Hg", "4b", 0.25, 0.176, 0.4423], ["Ge", "4b", 0.25, 0.2873, 0.98], ["S", "4b", 0.25, 0.106, 0.7978], ["S", "4b", 0.25, 0.4405, 0.7555], ["S", "8c", 0.0869, 0.2744, 0.1897]], "relaxed_in": "r²SCAN+rVV10", "starting_structure": "a guess, made by putting other elements into a structure that a learned potential had relaxed, and scaling its cell"}, "values": {"mean_charges_e": {"Ba": 1.54, "Hg": 0.6, "Ge": 1.44, "S": -0.9}, "charges_of_unlike_sites_e": {"S1": -0.83, "S2": -0.96, "S3": -0.9}, "mean_basin_volumes_Å3": {"Ba": 26.9, "Hg": 24.5, "Ge": 12.6, "S": 29.9}}, "ground_state": {"method": "r²SCAN+rVV10", "program": "our DFT code", "energy_above_hull_meV_per_atom": 0, "magnetic_order": "none"}, "run_times": {"this_property": ["Our DFT code, r²SCAN+rVV10 single point with Bader charges (14 atoms, 108 k-points): 99 s on 4 vCPUs (Intel Xeon)."]}}